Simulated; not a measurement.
{"material": "I4/m CsAgO(110) on R-3m KYS₂(10-14)", "family": "junctions of semiconductors and insulators", "design": {"substrate": "KYS2", "film": "CsAgO", "fit": 1}, "method": "One abrupt interface between two stoichiometric slabs in vacuum, at 0 K, with the film strained to the substrate. Indices are on the axes of each space group's standard setting. Each crystal was relaxed beforehand in r²SCAN+rVV10 in VASP. The learned potential PET-MAD ranked its faces and endings, and with D3 chose the arrangement, and but for magnetic metals and some other magnets set the film's thinning and inner displacements and each slab's far face, which DFT holds as they are. r²SCAN+rVV10 in our DFT code (PAW, 480 eV, dipole correction) relaxed up to 6 Å on each side of the interface, and the same atoms of each slab alone, for up to three pairs of endings. The values are those of the pair with the highest work of separation less the cost of its two cuts, which is the potential's less what the bare slabs gain in DFT. Band edges are those of the unstrained bulk crystals in HSE06, plus any spin–orbit shift from r²SCAN in VASP, lined up by the atoms' potentials in each slab's middle, and followed to the interface along any field there.", "check_against_measurements": {"summary": "The valence offsets were compared with published measurements on 103 pairs, whatever face was measured, and the conduction offsets on 40, many of them derived from measured gaps. They were 0.91 and 0.93 eV off (root mean square). Half of the valence offsets were within 0.38 eV, but 19 missed by over 1 eV, and the worst by 3.9 eV. Sorted afterwards, those with a face that is said to be made neutral by a partly filled plane, or with a warning of a field, did no better than predicting no change, and those with a gap of over 6 eV were about 1.2 eV off. The work and the dipole are unchecked. About a fifth of the library was added after this comparison: most of its magnets, ordered alloys and semimetals, every crystal of over 24 atoms, and those with Pr, Nd or a noble gas.", "properties": {"valence offset": {"bar": "missed, with a mean error in a change of 0.92 eV, against a bar of 0.35 and 1.76 for predicting no change", "least_change_taken_as_resolved": "0.95 eV"}, "conduction offset": {"bar": "missed, with a mean error in a change of 0.70 eV, against a bar of 0.35 and 1.42 for predicting no change", "least_change_taken_as_resolved": "0.95 eV"}}}, "known_limit": "Our DFT code often warns that a k-mesh, which is shifted off Γ, lacks the crystal's symmetry. For 107 bulk crystals with that warning, the HSE06 gaps were within 0.1 eV of VASP's. Its effect on the slabs is untested.", "warnings": ["Nothing tests how far the two crystals would react in time, or whether this interface could be grown. Other faces, endings or oxygen contents can give very different values."], "substrate": {"formula": "KYS2", "space_group": "R-3m", "lattice_lengths_A": [4.027, 4.027, 21.817], "face": "(10-14)", "cells_in_the_ending": 1, "outer_planes_before_relaxing": "KYS, S at 0.4 Å, KYS at 3.1 Å", "on_the_relaxed_bare_face": "each element's outermost atom lies at a depth of 0.0 Å for K, 0.0 Å for S and 0.4 Å for Y", "hse06_gap_eV": 3.25, "r2scan_rvv10_gap_without_spin_orbit_coupling_eV": 2.68, "spin_orbit_coupling_included": true, "bare_ionisation_energy_eV": 5.42, "bare_electron_affinity_eV": 2.16}, "film": {"formula": "CsAgO", "space_group": "I4/m", "lattice_lengths_A": [10.12, 10.12, 6.149], "face": "(110)", "cells_in_the_ending": 1, "outer_planes_before_relaxing": "Cs₂AgO₂, Ag₂ at 2.2 Å", "on_the_relaxed_bare_face": "each element's outermost atom lies at a depth of 0.0 Å for Cs, 0.3 Å for Ag and 0.3 Å for O", "note": "The lattice lengths are the unstrained crystal's, and the bare levels the strained film's.", "hse06_gap_eV": 2.73, "r2scan_rvv10_gap_without_spin_orbit_coupling_eV": 1.8, "spin_orbit_coupling_included": true, "bare_ionisation_energy_eV": 3.72, "bare_electron_affinity_eV": 0.98}, "fit": "3 cells of CsAgO(110) on 4 of KYS₂(10-14), with [1-1-1] along [1-210], in 139.0 Å² and 220 atoms; the film is strained by +4.4% and +0.9% in the plane and −1.4% along its normal", "values": {"valence_offset_eV": -0.46, "conduction_offset_eV": -0.98, "work_of_separation_J_per_m2": 0.47, "shortest_distance_across_A": 2.18, "interface_dipole_eV": -2.16, "alignment": "staggered (type II), with the lower conduction edge in CsAgO and the higher valence edge in KYS₂"}, "standard_errors": {}, "definitions": {"valence_offset_eV": "The film's valence edge less the substrate's.", "conduction_offset_eV": "The film's conduction edge less the substrate's.", "work_of_separation_J_per_m2": "The energy to part the interface into two relaxed slabs, with the film still strained.", "shortest_distance_across_A": "The shortest distance between an atom of the substrate and one of the film.", "interface_dipole_eV": "How far joining raises the film's levels against the substrate's, from where a common vacuum level puts them."}, "search": ["the learned potential PET-MAD, with D3's dispersion, relaxed 32 placings, and has a work of separation of 0.49 J/m² for this one", "KYS₂ ends, before relaxing and in one cell of its face, in KYS, S at 0.4 Å, KYS at 3.1 Å", "CsAgO ends, before relaxing and in one cell of its face, in Cs₂AgO₂, Ag₂ at 2.2 Å"], "other_endings": [], "bonding": "shortest distance across 2.18 Å (O–Y, the film's atom first); contacts within 1.17 times their covalent radii and 0.7 Å of both atoms' shortest: O–Y 1.4 per nm² at 2.18–2.19 Å, Ag–S 0.7 per nm² at 2.76 Å, Ag–K 0.7 per nm² at 3.18 Å, Cs–S 5.8 per nm² at 3.30–3.71 Å, Cs–Y 1.4 per nm² at 3.55–3.82 Å, Cs–K 4.3 per nm² at 3.58–3.99 Å", "structure": {"cell_A": [[8.053, 0.0, 0.0], [0.0, 17.263, 0.0], [0.0, 0.0, 53.76]], "symbols": "S K Y S S K Y S S K Y S S K Y S S K Y S S K Y S S K Y S S K Y S S K Y S S K Y S S K Y S S K Y S S K Y S S K Y S S K Y S S K Y S S K Y S S K Y S S K Y S S K Y S S K Y S S K Y S S K Y S S K Y S S K Y S S K Y S S K Y S S K Y S Cs Cs O Ag O Ag Ag O Ag O Cs Cs Cs Cs O Ag O Ag Ag O Ag O Cs Cs Cs Cs O Ag O Ag Ag O Ag O Cs Cs Cs Cs O Ag O Ag Ag O Ag O Cs Cs Cs Cs O Ag O Ag Ag O Ag O Cs Cs Cs Cs O Ag O Ag Ag O Ag O Cs Cs Cs Cs O Ag O Ag Ag O Ag O Cs Cs Cs Cs O Ag O Ag Ag O Ag O Cs Cs Cs Cs O Ag O Ag Ag O Ag O Cs Cs", "substrate_atoms": 112, "positions_from_the_learned_potential_A": [[2.02, 8.44, 7.19], [0.01, 5.95, 7.2], [8.05, 1.54, 7.57], [2.01, 3.46, 7.54], [4.03, 1.66, 10.22], [2.02, 7.83, 10.29], [2.01, 3.58, 10.29], [8.05, 5.43, 10.47], [2.01, 3.56, 13.07], [0.0, 1.12, 13.24], [0.0, 5.43, 13.24], [2.01, 7.31, 13.42], [4.03, 5.43, 16.0], [2.01, 3.0, 16.18], [2.01, 7.31, 16.18], [0.0, 0.56, 16.36], [2.01, 7.31, 18.94], [0.0, 4.87, 19.12], [0.0, 0.56, 19.12], [2.01, 2.44, 19.3], [4.04, 0.54, 21.84], [2.06, 6.75, 22.17], [2.07, 2.44, 22.04], [0.02, 4.33, 22.09], [2.0, 2.41, 24.76], [0.08, 0.04, 24.96], [0.04, 4.34, 24.68], [1.97, 6.04, 25.41], [2.02, 17.07, 7.19], [0.01, 14.58, 7.2], [8.05, 10.17, 7.57], [2.01, 12.09, 7.54], [4.03, 10.29, 10.22], [2.02, 16.46, 10.29], [2.01, 12.21, 10.29], [8.05, 14.06, 10.47], [2.01, 12.19, 13.07], [0.0, 9.75, 13.24], [0.0, 14.07, 13.24], [2.01, 15.94, 13.42], [4.03, 14.07, 16.0], [2.01, 11.63, 16.18], [2.01, 15.94, 16.18], [0.0, 9.19, 16.36], [2.01, 15.94, 18.94], [0.0, 13.51, 19.12], [0.0, 9.19, 19.12], [2.01, 11.07, 19.3], [4.01, 9.19, 21.93], [2.04, 15.37, 22.01], [2.03, 11.09, 22.11], [8.02, 12.97, 22.11], [1.91, 11.25, 24.87], [7.9, 8.6, 25.18], [8.0, 13.19, 24.71], [1.97, 14.89, 25.07], [6.04, 8.44, 7.19], [4.03, 5.95, 7.2], [4.03, 1.54, 7.57], [6.04, 3.46, 7.54], [0.0, 1.66, 10.22], [6.04, 7.83, 10.29], [6.04, 3.58, 10.29], [4.03, 5.43, 10.47], [6.04, 3.56, 13.07], [4.03, 1.12, 13.24], [4.03, 5.43, 13.24], [6.04, 7.31, 13.42], [8.05, 5.43, 16.0], [6.04, 3.0, 16.18], [6.04, 7.31, 16.18], [4.03, 0.56, 16.36], [6.04, 7.31, 18.94], [4.03, 4.87, 19.12], [4.03, 0.56, 19.12], [6.04, 2.44, 19.3], [0.02, 0.56, 21.85], [6.0, 6.75, 22.12], [6.02, 2.42, 22.05], [4.05, 4.28, 22.27], [6.16, 2.38, 24.8], [4.01, 0.04, 24.84], [4.1, 4.18, 25.29], [6.07, 6.05, 25.2], [6.04, 17.07, 7.19], [4.03, 14.58, 7.2], [4.03, 10.17, 7.57], [6.04, 12.09, 7.54], [0.0, 10.29, 10.22], [6.04, 16.46, 10.29], [6.04, 12.21, 10.29], [4.03, 14.06, 10.47], [6.04, 12.19, 13.07], [4.03, 9.75, 13.24], [4.03, 14.07, 13.24], [6.04, 15.94, 13.42], [8.05, 14.07, 16.0], [6.04, 11.63, 16.18], [6.04, 15.94, 16.18], [4.03, 9.19, 16.36], [6.04, 15.94, 18.94], [4.03, 13.51, 19.12], [4.03, 9.19, 19.12], [6.04, 11.07, 19.3], [8.05, 9.21, 21.92], [6.01, 15.39, 22.0], [5.99, 11.07, 22.1], [4.02, 12.93, 22.27], [6.06, 11.21, 24.9], [3.76, 8.76, 25.2], [4.02, 13.13, 25.27], [6.03, 14.99, 25.05], [4.03, 6.61, 46.57], [7.68, 4.77, 46.57], [5.07, 3.59, 46.28], [0.47, 8.58, 46.31], [6.61, 7.8, 46.27], [5.07, 3.6, 44.24], [6.64, 7.77, 44.23], [5.07, 3.62, 42.19], [3.17, 2.81, 42.18], [6.65, 7.75, 42.18], [3.89, 6.55, 42.11], [7.83, 4.8, 42.11], [5.23, 3.67, 39.3], [6.48, 7.67, 39.29], [3.72, 6.48, 39.22], [1.82, 5.67, 39.22], [7.99, 4.86, 39.21], [3.73, 6.48, 37.18], [7.99, 4.87, 37.17], [3.72, 6.49, 35.14], [1.83, 5.69, 35.13], [8.0, 4.87, 35.12], [5.23, 3.68, 35.06], [6.48, 7.68, 35.05], [3.89, 6.54, 32.24], [7.82, 4.79, 32.23], [5.04, 3.59, 31.52], [0.56, 8.57, 32.26], [6.72, 7.76, 32.23], [4.61, 3.6, 29.5], [6.84, 7.87, 30.2], [4.28, 3.76, 27.41], [2.49, 2.69, 27.71], [6.96, 7.94, 28.17], [4.17, 6.75, 28.13], [7.68, 5.03, 28.16], [1.34, 12.36, 46.57], [4.99, 10.53, 46.57], [2.39, 9.35, 46.28], [5.84, 14.33, 46.31], [3.93, 13.56, 46.27], [2.39, 9.36, 44.24], [3.95, 13.53, 44.23], [2.38, 9.37, 42.19], [0.49, 8.56, 42.18], [3.97, 13.5, 42.18], [1.21, 12.31, 42.11], [5.14, 10.56, 42.11], [2.55, 9.42, 39.3], [3.79, 13.43, 39.29], [1.03, 12.24, 39.22], [7.19, 11.43, 39.22], [5.3, 10.61, 39.21], [1.04, 12.23, 37.18], [5.3, 10.62, 37.17], [1.04, 12.25, 35.14], [7.2, 11.44, 35.13], [5.31, 10.62, 35.12], [2.55, 9.43, 35.06], [3.8, 13.44, 35.05], [1.21, 12.3, 32.24], [5.14, 10.55, 32.23], [2.45, 9.37, 32.25], [5.71, 14.29, 32.01], [3.86, 13.51, 31.65], [2.6, 9.35, 30.21], [4.1, 13.45, 29.61], [2.78, 9.33, 28.18], [0.85, 8.59, 28.18], [4.11, 13.21, 27.46], [1.34, 12.14, 28.12], [5.45, 10.51, 28.18], [6.71, 0.85, 46.57], [2.31, 16.28, 46.57], [7.76, 15.1, 46.28], [3.16, 2.82, 46.31], [1.25, 2.05, 46.27], [7.76, 15.11, 44.24], [1.27, 2.02, 44.23], [7.75, 15.13, 42.19], [5.86, 14.32, 42.18], [1.29, 1.99, 42.18], [6.57, 0.8, 42.11], [2.46, 16.31, 42.11], [7.92, 15.18, 39.3], [1.11, 1.92, 39.29], [6.4, 0.73, 39.22], [4.51, 17.18, 39.22], [2.62, 16.37, 39.21], [6.41, 0.72, 37.18], [2.62, 16.37, 37.17], [6.41, 0.74, 35.14], [4.52, 17.19, 35.13], [2.63, 16.38, 35.12], [7.92, 15.18, 35.06], [1.12, 1.93, 35.05], [6.58, 0.79, 32.24], [2.45, 16.3, 32.23], [7.6, 15.09, 32.24], [3.18, 2.81, 31.91], [1.3, 2.02, 32.18], [7.71, 15.0, 30.2], [1.07, 1.9, 30.15], [7.89, 14.91, 28.2], [6.04, 14.16, 27.7], [0.75, 1.7, 28.16], [6.28, 0.74, 27.98], [2.23, 16.21, 28.1]], "relaxed_positions_A": [[2.02, 8.44, 7.19], [0.01, 5.95, 7.2], [8.05, 1.54, 7.57], [2.01, 3.46, 7.54], [4.03, 1.66, 10.22], [2.02, 7.83, 10.29], [2.01, 3.58, 10.29], [8.05, 5.43, 10.47], [2.01, 3.56, 13.07], [0.0, 1.12, 13.24], [0.0, 5.43, 13.24], [2.01, 7.31, 13.42], [4.03, 5.43, 16.0], [2.01, 3.0, 16.18], [2.01, 7.31, 16.18], [0.0, 0.56, 16.36], [2.01, 7.31, 18.94], [0.0, 4.87, 19.12], [0.0, 0.56, 19.12], [2.01, 2.44, 19.3], [4.04, 0.55, 21.85], [2.06, 6.76, 22.15], [2.07, 2.44, 22.03], [0.02, 4.33, 22.09], [1.99, 2.42, 24.78], [0.08, 0.04, 24.94], [0.03, 4.34, 24.67], [1.97, 6.04, 25.43], [2.02, 17.07, 7.19], [0.01, 14.58, 7.2], [8.05, 10.17, 7.57], [2.01, 12.09, 7.54], [4.03, 10.29, 10.22], [2.02, 16.46, 10.29], [2.01, 12.21, 10.29], [8.05, 14.06, 10.47], [2.01, 12.19, 13.07], [0.0, 9.75, 13.24], [0.0, 14.07, 13.24], [2.01, 15.94, 13.42], [4.03, 14.07, 16.0], [2.01, 11.63, 16.18], [2.01, 15.94, 16.18], [0.0, 9.19, 16.36], [2.01, 15.94, 18.94], [0.0, 13.51, 19.12], [0.0, 9.19, 19.12], [2.01, 11.07, 19.3], [4.01, 9.2, 21.94], [2.05, 15.38, 22.01], [2.03, 11.1, 22.1], [8.03, 12.98, 22.12], [1.92, 11.25, 24.88], [7.92, 8.61, 25.16], [8.01, 13.18, 24.71], [1.97, 14.9, 25.08], [6.04, 8.44, 7.19], [4.03, 5.95, 7.2], [4.03, 1.54, 7.57], [6.04, 3.46, 7.54], [0.0, 1.66, 10.22], [6.04, 7.83, 10.29], [6.04, 3.58, 10.29], [4.03, 5.43, 10.47], [6.04, 3.56, 13.07], [4.03, 1.12, 13.24], [4.03, 5.43, 13.24], [6.04, 7.31, 13.42], [8.05, 5.43, 16.0], [6.04, 3.0, 16.18], [6.04, 7.31, 16.18], [4.03, 0.56, 16.36], [6.04, 7.31, 18.94], [4.03, 4.87, 19.12], [4.03, 0.56, 19.12], [6.04, 2.44, 19.3], [0.02, 0.56, 21.86], [6.0, 6.76, 22.11], [6.02, 2.43, 22.04], [4.05, 4.28, 22.29], [6.16, 2.38, 24.82], [4.01, 0.05, 24.85], [4.09, 4.18, 25.29], [6.06, 6.06, 25.21], [6.04, 17.07, 7.19], [4.03, 14.58, 7.2], [4.03, 10.17, 7.57], [6.04, 12.09, 7.54], [0.0, 10.29, 10.22], [6.04, 16.46, 10.29], [6.04, 12.21, 10.29], [4.03, 14.06, 10.47], [6.04, 12.19, 13.07], [4.03, 9.75, 13.24], [4.03, 14.07, 13.24], [6.04, 15.94, 13.42], [8.05, 14.07, 16.0], [6.04, 11.63, 16.18], [6.04, 15.94, 16.18], [4.03, 9.19, 16.36], [6.04, 15.94, 18.94], [4.03, 13.51, 19.12], [4.03, 9.19, 19.12], [6.04, 11.07, 19.3], [8.05, 9.21, 21.92], [6.0, 15.39, 22.0], [5.99, 11.08, 22.09], [4.02, 12.94, 22.28], [6.07, 11.22, 24.91], [3.78, 8.76, 25.16], [4.02, 13.14, 25.28], [6.03, 15.0, 25.09], [4.01, 6.61, 46.53], [7.66, 4.78, 46.52], [5.06, 3.6, 46.23], [0.46, 8.58, 46.26], [6.6, 7.8, 46.22], [5.06, 3.61, 44.19], [6.62, 7.78, 44.18], [5.05, 3.62, 42.15], [3.16, 2.81, 42.14], [6.64, 7.75, 42.14], [3.87, 6.56, 42.07], [7.81, 4.81, 42.06], [5.22, 3.67, 39.25], [6.46, 7.67, 39.24], [3.7, 6.48, 39.18], [1.81, 5.67, 39.18], [7.97, 4.86, 39.17], [3.71, 6.48, 37.14], [7.97, 4.87, 37.12], [3.71, 6.5, 35.09], [1.82, 5.69, 35.08], [7.98, 4.87, 35.08], [5.22, 3.68, 35.01], [6.47, 7.68, 35.01], [3.88, 6.55, 32.19], [7.81, 4.8, 32.19], [5.06, 3.6, 31.54], [0.55, 8.57, 32.24], [6.7, 7.77, 32.23], [4.63, 3.6, 29.51], [6.83, 7.86, 30.2], [4.28, 3.78, 27.43], [2.5, 2.7, 27.73], [6.94, 7.92, 28.18], [4.15, 6.75, 28.1], [7.69, 5.04, 28.13], [1.33, 12.36, 46.53], [4.98, 10.53, 46.52], [2.37, 9.35, 46.23], [5.83, 14.33, 46.26], [3.92, 13.56, 46.22], [2.37, 9.36, 44.19], [3.94, 13.53, 44.18], [2.37, 9.37, 42.15], [0.47, 8.56, 42.14], [3.96, 13.5, 42.14], [1.19, 12.31, 42.07], [5.13, 10.56, 42.06], [2.53, 9.42, 39.25], [3.78, 13.43, 39.24], [1.02, 12.24, 39.18], [7.18, 11.43, 39.18], [5.29, 10.61, 39.17], [1.03, 12.23, 37.14], [5.29, 10.62, 37.12], [1.03, 12.25, 35.09], [7.19, 11.44, 35.08], [5.3, 10.62, 35.08], [2.53, 9.43, 35.01], [3.78, 13.44, 35.01], [1.19, 12.3, 32.19], [5.12, 10.55, 32.19], [2.44, 9.37, 32.25], [5.68, 14.29, 32.0], [3.82, 13.5, 31.67], [2.57, 9.34, 30.21], [4.09, 13.43, 29.62], [2.75, 9.32, 28.19], [0.83, 8.57, 28.18], [4.1, 13.18, 27.48], [1.33, 12.11, 28.11], [5.41, 10.5, 28.16], [6.7, 0.86, 46.53], [2.29, 16.28, 46.52], [7.74, 15.1, 46.23], [3.14, 2.82, 46.26], [1.23, 2.05, 46.22], [7.74, 15.11, 44.19], [1.25, 2.02, 44.18], [7.74, 15.13, 42.15], [5.84, 14.32, 42.14], [1.27, 1.99, 42.14], [6.56, 0.8, 42.07], [2.44, 16.32, 42.06], [7.9, 15.18, 39.25], [1.1, 1.92, 39.24], [6.39, 0.73, 39.18], [4.49, 17.18, 39.18], [2.6, 16.37, 39.17], [6.4, 0.73, 37.14], [2.6, 16.38, 37.12], [6.39, 0.74, 35.09], [4.5, 17.2, 35.08], [2.61, 16.38, 35.08], [7.9, 15.19, 35.01], [1.1, 1.93, 35.01], [6.56, 0.79, 32.19], [2.44, 16.3, 32.19], [7.56, 15.1, 32.24], [3.2, 2.82, 31.9], [1.32, 2.04, 32.2], [7.7, 14.98, 30.2], [1.09, 1.9, 30.16], [7.93, 14.86, 28.22], [6.06, 14.12, 27.71], [0.77, 1.67, 28.18], [6.31, 0.7, 27.95], [2.25, 16.21, 28.1]], "largest_force_eV_per_A": 0.051}, "run_times": ["structure search with the learned potential PET-MAD and D3 (220 atoms): 257 s on 16 vCPUs (Intel Xeon).", "r²SCAN+rVV10 potentials and edges of a bulk crystal in our DFT code, 2 runs (4 to 12 atoms): 8 s each on 16 vCPUs (AMD EPYC, Intel Xeon).", "HSE06 band edges of a bulk crystal in our DFT code, 2 runs (4 to 12 atoms): 9 to 19 s each on 16 vCPUs (AMD EPYC).", "r²SCAN+rVV10 relaxation of a slab in our DFT code, 3 runs (108 to 220 atoms): 45 to 1,128 s each on 16 vCPUs (AMD EPYC).", "r²SCAN+rVV10 single point of a slab in our DFT code (220 atoms): 237 s on 60 vCPUs (Intel Xeon).", "r²SCAN+rVV10 single point of a slab in our DFT code, 2 runs (108 to 112 atoms): 88 to 102 s each on 16 vCPUs (AMD EPYC)."]}